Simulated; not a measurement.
{"series": "Adsorption of the dimethylaminosilanes on fluorinated rutile TiO₂(110), with 5.2 terminal F and 5.2 bridging F per nm²", "what_changes": "the number of amino groups", "about": "These values are gathered from the members' own records, and the series may have further members that aren't given here. A pair of members is compared in the methods that have both. The methods disagree on it if two put it in opposite orders, each by more than any stated margin, and it's otherwise too close to tell if one is within that margin. Signs are counted likewise. A percentage is null where the mean size is within the margin. Agreement between methods doesn't show that they're right.", "quantities": [{"quantity": "adsorption energy, in eV", "methods_and_checks": ["Plane-wave PAW DFT, with one adsorbate in a periodic slab's cell. A learned potential proposed the poses, r²SCAN+rVV10 relaxed the best, and the other functionals took its lowest structure, which they relaxed again on metals and left as it was elsewhere, so another form may be lower in them. Each value is for the lowest structure found in which the adsorbate stays whole, counted from the clean slab and the free adsorbate, and is negative for binding. A member that reacted in every start, or in effect in its lowest structure, is missing. Reactions weren't searched for and no barrier was calculated, so a member with no remark on a lower product may be only metastable too. Members can also differ in their cell, as each one's coverage shows, and unlike surfaces in their slab's thickness and in how fully they're ended."], "members": [{"member": "SiH4", "note": "0.9 per nm²; no bond to the surface; counted from a metastable form of the clean slab; the search also met a lower product of a reaction, at -2.32 eV in r²SCAN+rVV10; that product may have a partly filled band, so its energy may depend more than usual on the coverage; its class is unchecked against measurements; its own record has a doubt", "r²SCAN+rVV10": -0.18, "rev-vdW-DF2": -0.15, "RPBE-D3": -0.19, "HSE06-D3": -0.26, "ωB97M-V": -0.2}, {"member": "SiH3(NMe2)", "note": "0.9 per nm²; no bond to the surface; counted from a metastable form of the clean slab; the search also met a lower product of a reaction, at -3.39 eV in r²SCAN+rVV10; that product may have a partly filled band, so its energy may depend more than usual on the coverage; its class is unchecked against measurements; its own record has a doubt", "r²SCAN+rVV10": -0.72, "rev-vdW-DF2": -0.72, "RPBE-D3": -0.75, "HSE06-D3": -0.54}, {"member": "SiH(NMe2)3", "note": "0.9 per nm²; no bond to the surface; counted from a metastable form of the clean slab; the search also met a lower product of a reaction, at -3.38 eV in r²SCAN+rVV10; that product may have a partly filled band, so its energy may depend more than usual on the coverage; its class is unchecked against measurements; its own record has a doubt", "r²SCAN+rVV10": -1.22, "rev-vdW-DF2": -1.12, "RPBE-D3": -1.2, "HSE06-D3": -0.84}], "agreement": {"margin": 0.05, "all methods": {"on_each_member's_sign": {"agree": 3, "disagree": 0}, "on_each_pair's_order": {"agree": 3, "disagree": 0}}, "rev-vdW-DF2 against r²SCAN+rVV10": {"on_each_member's_sign": {"agree": 3, "disagree": 0}, "on_each_pair's_order": {"agree": 3, "disagree": 0}, "mean_difference": 0.0433, "mean_absolute_difference_as_percent_of_the_mean_size": 6.1, "mean_absolute_difference_in_changes_between_members_as_percent_of_their_mean_size": 9.6}, "RPBE-D3 against r²SCAN+rVV10": {"on_each_member's_sign": {"agree": 3, "disagree": 0}, "on_each_pair's_order": {"agree": 3, "disagree": 0}, "mean_difference": -0.00667, "mean_absolute_difference_as_percent_of_the_mean_size": 2.8, "mean_absolute_difference_in_changes_between_members_as_percent_of_their_mean_size": 4.8}, "HSE06-D3 against r²SCAN+rVV10": {"on_each_member's_sign": {"agree": 3, "disagree": 0}, "on_each_pair's_order": {"agree": 3, "disagree": 0}, "mean_difference": 0.16, "mean_absolute_difference_as_percent_of_the_mean_size": 30.2, "mean_absolute_difference_in_changes_between_members_as_percent_of_their_mean_size": 44.2}}}]}